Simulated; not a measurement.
{"series": "Adsorption of SiMe3(NMe2) on GaN(10-10)", "what_changes": "how the surface is ended", "about": "These values are gathered from the members' own records, and the series may have further members that aren't given here. A pair of members is compared in the methods that have both. The methods disagree on it if two put it in opposite orders, each by more than any stated margin, and it's otherwise too close to tell if one is within that margin. Signs are counted likewise. A percentage is null where the mean size is within the margin. Agreement between methods doesn't show that they're right.", "quantities": [{"quantity": "adsorption energy, in eV", "methods_and_checks": ["Plane-wave PAW DFT, with one adsorbate in a periodic slab's cell. A learned potential proposed the poses, r²SCAN+rVV10 relaxed the best, and the other functionals took its lowest structure, which they relaxed again on metals and left as it was elsewhere, so another form may be lower in them. Each value is for the lowest structure found in which the adsorbate stays whole, counted from the clean slab and the free adsorbate, and is negative for binding. A member that reacted in every start, or in effect in its lowest structure, is missing. Reactions weren't searched for and no barrier was calculated, so a member with no remark on a lower product may be only metastable too. Members can also differ in their cell, as each one's coverage shows, and unlike surfaces in their slab's thickness and in how fully they're ended."], "members": [{"member": "bare GaN(10-10)", "note": "1.0 per nm²; N bonded to the surface's Ga at 2.11 Å; the search also met a lower product of a reaction, at -3.62 eV in r²SCAN+rVV10; its class is unchecked against measurements", "r²SCAN+rVV10": -1.74, "rev-vdW-DF2": -1.51, "RPBE-D3": -1.54, "HSE06-D3": -1.85, "ωB97M-V": -1.85}, {"member": "GaN(10-10), with one F on each top Ga and one H on each top N", "note": "1.0 per nm²; no bond to the surface; its class is unchecked against measurements", "r²SCAN+rVV10": -0.73, "rev-vdW-DF2": -0.57, "RPBE-D3": -0.66, "HSE06-D3": -0.75, "ωB97M-V": -0.77}, {"member": "GaN(10-10), with one NH₂ on each top Ga and one H on each top N", "note": "1.0 per nm²; hydrogen-bonded; its class is unchecked against measurements", "r²SCAN+rVV10": -0.62, "rev-vdW-DF2": -0.51, "RPBE-D3": -0.6, "HSE06-D3": -0.65, "ωB97M-V": -0.65}, {"member": "GaN(10-10), with one OH on each top Ga and one H on each top N", "note": "1.0 per nm²; hydrogen-bonded; its class is unchecked against measurements", "r²SCAN+rVV10": -0.81, "rev-vdW-DF2": -0.7, "RPBE-D3": -0.76, "HSE06-D3": -0.82, "ωB97M-V": -0.8}], "agreement": {"margin": 0.05, "all methods": {"on_each_member's_sign": {"agree": 4, "disagree": 0}, "on_each_pair's_order": {"agree": 5, "disagree": 0, "too_close_to_tell": 1}}, "rev-vdW-DF2 against r²SCAN+rVV10": {"on_each_member's_sign": {"agree": 4, "disagree": 0}, "on_each_pair's_order": {"agree": 6, "disagree": 0}, "mean_difference": 0.153, "mean_absolute_difference_as_percent_of_the_mean_size": 15.6, "mean_absolute_difference_in_changes_between_members_as_percent_of_their_mean_size": 11.9}, "RPBE-D3 against r²SCAN+rVV10": {"on_each_member's_sign": {"agree": 4, "disagree": 0}, "on_each_pair's_order": {"agree": 6, "disagree": 0}, "mean_difference": 0.085, "mean_absolute_difference_as_percent_of_the_mean_size": 8.7, "mean_absolute_difference_in_changes_between_members_as_percent_of_their_mean_size": 16.3}, "HSE06-D3 against r²SCAN+rVV10": {"on_each_member's_sign": {"agree": 4, "disagree": 0}, "on_each_pair's_order": {"agree": 6, "disagree": 0}, "mean_difference": -0.0425, "mean_absolute_difference_as_percent_of_the_mean_size": 4.4, "mean_absolute_difference_in_changes_between_members_as_percent_of_their_mean_size": 9.0}, "ωB97M-V against r²SCAN+rVV10": {"on_each_member's_sign": {"agree": 4, "disagree": 0}, "on_each_pair's_order": {"agree": 5, "disagree": 0, "too_close_to_tell": 1}, "mean_difference": -0.0425, "mean_absolute_difference_as_percent_of_the_mean_size": 4.9, "mean_absolute_difference_in_changes_between_members_as_percent_of_their_mean_size": 10.8}}}]}